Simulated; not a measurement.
{"formula": "GaNb2Te4", "space_group": "P2_1/c", "property": "orbital make-up of the electronic states", "method": {"name": "r²SCAN+rVV10, with Löwdin's projections of the states", "program": "our DFT code", "known_error": "In our tests on 61 crystals, our DFT code and VASP agreed within 0.05 eV on a centre and 1 point on a share nine times in ten, but another choice of orbitals often changes a share by 10 to 60% of itself, and typically moves a centre by 0.1 eV, or by 0.3 for an early metal's d and 0.7 for a metal's p."}, "notes": ["Our DFT code projects the states on free atoms' orbitals, made orthogonal by Löwdin's method, and our own script averages over energy, so counts and shares are approximate.", "A shell's centre is the mean energy of the middle 80% of its filled states, over all its element's atoms, and its marks are the means around their 10% and 90% points. Its count includes its share of the bonds, so a formally empty shell has one too.", "Energies are from the Fermi level, and states are counted down to −17 eV. A shell may have gaps between its marks, so its centre is a mean and needn't be a level. Weight in a distant band can pull a mark far out, and the centre too.", "Densities of states are of both spins, and are converged to about 5%, except beside narrow peaks and in dips. Those at the Fermi level are averaged over about 0.1 eV, so beside a steep edge they take in its tail.", "The rest of the states lies in shells that aren't named, such as most elements' outer s, or in no orbital, as between the atoms. Most metals' empty p shells aren't projected on, so their neighbours' counts and shares take in part of that weight.", "These states are calculated without spin–orbit coupling, which would split Te 5p."], "values": {"filled_shells": {"Ga 4s": {"electrons_per_atom": 1.2, "centre_eV": -6.46, "lower_mark_eV": -11.3, "upper_mark_eV": -2.0}, "Ga 4p": {"electrons_per_atom": 2.2, "centre_eV": null, "lower_mark_eV": null, "upper_mark_eV": -0.8}, "Nb 4d": {"electrons_per_atom": 4.3, "centre_eV": -2.12, "lower_mark_eV": null, "upper_mark_eV": -0.5}, "Te 5s": {"electrons_per_atom": 1.8, "centre_eV": -11.04, "lower_mark_eV": -12.2, "upper_mark_eV": -6.2}, "Te 5p": {"electrons_per_atom": 4.1, "centre_eV": -2.73, "lower_mark_eV": -5.1, "upper_mark_eV": -0.9}}, "states_at_the_fermi_level_per_eV_per_atom": 0.41, "mean_states_per_eV_per_atom_in_ranges_from_the_fermi_level": {"−1.5 to 0 eV": 0.82, "−0.3 to 0 eV": 0.36, "0 to 0.3 eV": 0.34, "0 to 1.5 eV": 0.15}, "shares_at_the_fermi_level_percent": {"Nb 4d": 64, "Te 5p": 26, "Ga 4p": 4, "Ga 4s": 2, "Te 5s": 2, "the rest": 2}, "states_at_the_fermi_level_per_eV_per_atom_of_its_element": {"Ga 4s": 0.069, "Ga 4p": 0.1, "Nb 4d": 0.91, "Te 5s": 0.011, "Te 5p": 0.19}}, "structure": {"cell": {"a": 6.523, "b": 8.082, "c": 14.776, "beta": 108.04}, "sites": [["Ga", "4e", 0.25, 0.124, 0.2493], ["Nb", "4e", 0.1447, 0.7162, 0.7495], ["Nb", "4e", 0.3546, 0.0358, 0.7506], ["Te", "4e", 0.058, 0.0103, 0.3806], ["Te", "4e", 0.1259, 0.5117, 0.3817], ["Te", "4e", 0.3744, 0.7359, 0.119], ["Te", "4e", 0.4428, 0.2389, 0.1188]], "relaxed_in": "r²SCAN+rVV10", "starting_structure": "a guess, made by putting other elements into another crystal's structure, and relaxing or resizing it with learned potentials"}, "ground_state": {"method": "r²SCAN+rVV10", "program": "our DFT code", "energy_above_hull_meV_per_atom": 0, "magnetic_order": "none"}, "notes_on_the_results": {"notes": ["Part of Ga 4p lies far down, among the s bands, which pull its lower mark down to −11.5 eV, and can pull its centre too, which comes out at −4.13 eV, so neither is given as a value.", "Part of Nb 4d lies far down, among the s bands, which pull its lower mark down to −6.6 eV, so that isn't given as a value.", "Within 1.5 eV of the Fermi level the density of states, per eV and atom and averaged over about 0.1 eV, is highest (1.32) at −1.10 eV. It stays above half of that from −2.63 to −0.53 eV, which reaches beyond those 1.5 eV. Unaveraged, it is under 0.002, as in a gap or a very light band, from about +0.67 to +1.02 eV.", "The remaining notes are on the crystal's structure and ground state.", "The ground state's Fermi level lies about 0.6 eV below a gap of about 0.4 eV, with 4 holes between them for every 28 atoms."]}, "run_times": {"this_property": ["Our DFT code, r²SCAN+rVV10 single point with density of states (28 atoms, 90 k-points, 400-point k-mesh for the density of states): 4.8 min on 16 vCPUs (Intel Xeon)."]}}